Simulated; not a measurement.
{"series": "Guests between the atoms in Ga3AlAs4 (P-43m)", "what_changes": "the guest", "about": "These values are gathered from the members' own records, and the series may have further members that aren't given here. A pair of members is compared in the methods that have both. The methods disagree on it if two put it in opposite orders, each by more than any stated margin, and it's otherwise too close to tell if one is within that margin. Signs are counted likewise. A percentage is null where the mean size is within the margin. Agreement between methods doesn't show that they're right.", "quantities": [{"quantity": "the donor level, at which it stops being positive, in eV below the conduction-band bottom", "methods_and_checks": ["Each member is one guest atom in a supercell at one k-point, corrected for the cell's size, and usually by a larger cell in r²SCAN, which in narrow gaps has four. With VASP its structures were searched for in PBEsol and relaxed in r²SCAN, with rVV10 where that is named. The hybrids HSE06 and DD-RSH-CAM, in our DFT code, start mainly from those and from each other's, and r²SCAN's levels are set against HSE06's band edges, so the three aren't independent. Spin–orbit coupling is left out. Where an element has several sites, members may be on different ones. A value that isn't settled is left out, and the members' own records have further doubts. On 104 measured levels r²SCAN was 14% of the gap off on average, which passed our mark. It missed on 3d metals on a site and in Ge. On 105 measured levels HSE06 was 13% of the gap off on average, which passed our mark. It missed on 3d metals on a site, on interstitials and in Ge. On 98 measured levels DD-RSH-CAM was 16% of the gap off on average, which passed our mark. It missed on 3d metals on a site, on interstitials, in Ge, on single acceptors, on interstitial hydrogen and on 3d metals. The tests of the method as it's run here weren't blind: the calculation, and our rules for which values count, were refined after results on those cases had been seen, though nothing was fitted to them. In earlier blind tests against measurement, all three passed our mark on hydrogen and missed it on single donors, and r²SCAN passed it on 3d metals and missed it on single acceptors. A level in the gap is never negative, so the tally of signs says nothing here."], "members": [{"member": "H", "note": "It is (+1/−1) in each method.", "r²SCAN": 0.8, "HSE06": 0.77, "DD-RSH-CAM": 0.98}, {"member": "Li", "note": "A hydrogen-like model gives it in each method.", "r²SCAN": 0.01, "HSE06": 0.0, "DD-RSH-CAM": 0.0}, {"member": "B", "note": "It is (+1/−1) in HSE06 and DD-RSH-CAM. It was also given starting structures that our other runs suggested, which other members may have lacked. At a charge of +3 it has taken one Al's site in r²SCAN, so the atom without a site is the host's.", "r²SCAN": 0.57, "HSE06": 0.49, "DD-RSH-CAM": 0.66}, {"member": "C", "r²SCAN": 1.32, "HSE06": 1.3, "DD-RSH-CAM": 1.47}, {"member": "N", "r²SCAN": 1.6, "HSE06": 1.61, "DD-RSH-CAM": 1.76}, {"member": "O", "note": "None was found in each method."}, {"member": "F", "note": "It is (+1/−1) in each method.", "r²SCAN": 1.51, "HSE06": 1.42, "DD-RSH-CAM": 1.62}, {"member": "Na", "note": "A hydrogen-like model gives it in each method.", "r²SCAN": 0.01, "HSE06": 0.0, "DD-RSH-CAM": 0.0}, {"member": "Mg", "note": "It is (+2/0) in each method. At a charge of 0 it has taken one Ga's site in r²SCAN, so the atom without a site is the host's.", "r²SCAN": 0.54, "HSE06": 0.5, "DD-RSH-CAM": 0.66}, {"member": "Si", "note": "It is (+2/0) in each method. It was also given starting structures that our other runs suggested, which other members may have lacked. At a charge of +2 it has taken one Ga's site in r²SCAN, so the atom without a site is the host's. At a charge of −2 it has taken one As's site in r²SCAN, so the atom without a site is the host's.", "r²SCAN": 0.72, "HSE06": 0.68, "DD-RSH-CAM": 0.8}, {"member": "P", "note": "It rests on a trapped carrier's orbital in r²SCAN. It was also given starting structures that our other runs suggested, which other members may have lacked.", "r²SCAN": 0.91, "HSE06": 0.82, "DD-RSH-CAM": 0.99}, {"member": "Cl", "note": "It is (+1/−1) in each method.", "r²SCAN": 0.7, "HSE06": 0.67, "DD-RSH-CAM": 0.88}, {"member": "Ar", "note": "None was found in each method."}, {"member": "K", "note": "None is counted, though there may be one, in each method."}, {"member": "Cr", "note": "A spread carrier makes it less sure in DD-RSH-CAM. It isn't settled in r²SCAN and HSE06.", "DD-RSH-CAM": 0.09}, {"member": "Mn", "note": "It is (+2/0) in HSE06 and DD-RSH-CAM. It was also given starting structures that our other runs suggested, which other members may have lacked. At a charge of 0 it has taken one Ga's site in r²SCAN, so the atom without a site is the host's.", "r²SCAN": 0.49, "HSE06": 0.51, "DD-RSH-CAM": 0.67}, {"member": "Fe", "note": "A spread carrier makes it less sure in DD-RSH-CAM.", "r²SCAN": 0.58, "HSE06": 0.08, "DD-RSH-CAM": 0.1}, {"member": "Co", "note": "It isn't settled in HSE06 and DD-RSH-CAM.", "r²SCAN": 0.1}, {"member": "Ni", "note": "It isn't settled in DD-RSH-CAM. It was also given starting structures that our other runs suggested, which other members may have lacked.", "r²SCAN": 1.3, "HSE06": 0.93}, {"member": "Cu", "note": "It is (+1/−1) in each method. At a charge of −1 it has taken one Ga's site in r²SCAN, so the atom without a site is the host's.", "r²SCAN": 0.19, "HSE06": 0.09, "DD-RSH-CAM": 0.16}, {"member": "Zn", "note": "It is (+2/0) in each method. At a charge of 0 it has taken one Ga's site in r²SCAN, so the atom without a site is the host's.", "r²SCAN": 0.9, "HSE06": 0.83, "DD-RSH-CAM": 0.95}, {"member": "Mo", "r²SCAN": 0.85, "HSE06": 0.79, "DD-RSH-CAM": 0.95}, {"member": "Ru", "r²SCAN": 1.0, "HSE06": 0.97, "DD-RSH-CAM": 1.26}, {"member": "Pd", "r²SCAN": 1.57, "HSE06": 1.59, "DD-RSH-CAM": 1.71}, {"member": "Ag", "note": "It is (+1/−1) in each method. At a charge of −1 it has taken one Ga's site in r²SCAN, so the atom without a site is the host's.", "r²SCAN": 0.22, "HSE06": 0.16, "DD-RSH-CAM": 0.27}, {"member": "Ta", "r²SCAN": 0.44, "HSE06": 0.35, "DD-RSH-CAM": 0.56}, {"member": "W", "r²SCAN": 0.79, "HSE06": 0.72, "DD-RSH-CAM": 0.91}, {"member": "Pt", "r²SCAN": 1.43, "HSE06": 1.44, "DD-RSH-CAM": 1.65}, {"member": "Au", "note": "It is (+1/−1) in each method.", "r²SCAN": 0.45, "HSE06": 0.41, "DD-RSH-CAM": 0.57}], "agreement": {"margin": 0.05, "all methods": {"on_each_member's_sign": {"agree": 22, "disagree": 0, "too_close_to_tell": 2}, "on_each_pair's_order": {"agree": 245, "disagree": 5, "too_close_to_tell": 26}}, "HSE06 against r²SCAN": {"on_each_member's_sign": {"agree": 22, "disagree": 0, "too_close_to_tell": 2}, "on_each_pair's_order": {"agree": 248, "disagree": 4, "too_close_to_tell": 24}, "mean_difference": -0.0737, "mean_absolute_difference_as_percent_of_the_mean_size": 10.0, "mean_absolute_difference_in_changes_between_members_as_percent_of_their_mean_size": 18.2}, "DD-RSH-CAM against r²SCAN": {"on_each_member's_sign": {"agree": 21, "disagree": 0, "too_close_to_tell": 2}, "on_each_pair's_order": {"agree": 225, "disagree": 5, "too_close_to_tell": 23}, "mean_difference": 0.0861, "mean_absolute_difference_as_percent_of_the_mean_size": 17.3, "mean_absolute_difference_in_changes_between_members_as_percent_of_their_mean_size": 23.4}}}, {"quantity": "the acceptor level, at which it turns negative, in eV above the valence-band top", "methods_and_checks": ["Each member is one guest atom in a supercell at one k-point, corrected for the cell's size, and usually by a larger cell in r²SCAN, which in narrow gaps has four. With VASP its structures were searched for in PBEsol and relaxed in r²SCAN, with rVV10 where that is named. The hybrids HSE06 and DD-RSH-CAM, in our DFT code, start mainly from those and from each other's, and r²SCAN's levels are set against HSE06's band edges, so the three aren't independent. Spin–orbit coupling is left out. Where an element has several sites, members may be on different ones. A value that isn't settled is left out, and the members' own records have further doubts. On 104 measured levels r²SCAN was 14% of the gap off on average, which passed our mark. It missed on 3d metals on a site and in Ge. On 105 measured levels HSE06 was 13% of the gap off on average, which passed our mark. It missed on 3d metals on a site, on interstitials and in Ge. On 98 measured levels DD-RSH-CAM was 16% of the gap off on average, which passed our mark. It missed on 3d metals on a site, on interstitials, in Ge, on single acceptors, on interstitial hydrogen and on 3d metals. The tests of the method as it's run here weren't blind: the calculation, and our rules for which values count, were refined after results on those cases had been seen, though nothing was fitted to them. In earlier blind tests against measurement, all three passed our mark on hydrogen and missed it on single donors, and r²SCAN passed it on 3d metals and missed it on single acceptors. A level in the gap is never negative, so the tally of signs says nothing here."], "members": [{"member": "H", "note": "It is (+1/−1) in each method.", "r²SCAN": 0.87, "HSE06": 0.9, "DD-RSH-CAM": 0.91}, {"member": "Li", "note": "None was found in each method."}, {"member": "B", "note": "It is (+1/−1) in HSE06 and DD-RSH-CAM. It was also given starting structures that our other runs suggested, which other members may have lacked. At a charge of +3 it has taken one Al's site in r²SCAN, so the atom without a site is the host's.", "r²SCAN": 1.17, "HSE06": 1.18, "DD-RSH-CAM": 1.24}, {"member": "C", "r²SCAN": 1.02, "HSE06": 1.04, "DD-RSH-CAM": 1.09}, {"member": "N", "r²SCAN": 0.78, "HSE06": 0.81, "DD-RSH-CAM": 0.88}, {"member": "O", "note": "It is (0/−2) in each method.", "r²SCAN": 1.35, "HSE06": 1.44, "DD-RSH-CAM": 1.45}, {"member": "F", "note": "It is (+1/−1) in each method.", "r²SCAN": 0.17, "HSE06": 0.26, "DD-RSH-CAM": 0.28}, {"member": "Na", "note": "None was found in each method."}, {"member": "Mg", "note": "None is counted, though there may be one, in each method. At a charge of 0 it has taken one Ga's site in r²SCAN, so the atom without a site is the host's."}, {"member": "Si", "note": "It is (0/−2) in each method. It was also given starting structures that our other runs suggested, which other members may have lacked. At a charge of +2 it has taken one Ga's site in r²SCAN, so the atom without a site is the host's. At a charge of −2 it has taken one As's site in r²SCAN, so the atom without a site is the host's.", "r²SCAN": 1.38, "HSE06": 1.43, "DD-RSH-CAM": 1.48}, {"member": "P", "note": "It rests on a trapped carrier's orbital in r²SCAN. It was also given starting structures that our other runs suggested, which other members may have lacked.", "r²SCAN": 0.94, "HSE06": 0.96, "DD-RSH-CAM": 1.01}, {"member": "Cl", "note": "It is (+1/−1) in each method.", "r²SCAN": 0.97, "HSE06": 1.0, "DD-RSH-CAM": 1.01}, {"member": "Ar", "note": "None was found in each method."}, {"member": "K", "note": "None is counted, though there may be one, in each method."}, {"member": "Ti", "note": "None is counted, though there may be one, in each method."}, {"member": "Cr", "note": "None was found in DD-RSH-CAM. None is counted, though there may be one, in r²SCAN and HSE06."}, {"member": "Mn", "note": "None was found in r²SCAN and DD-RSH-CAM. None is counted, though there may be one, in HSE06. It was also given starting structures that our other runs suggested, which other members may have lacked. At a charge of 0 it has taken one Ga's site in r²SCAN, so the atom without a site is the host's."}, {"member": "Fe", "note": "None was found in HSE06 and DD-RSH-CAM. None is counted, though there may be one, in r²SCAN."}, {"member": "Co", "note": "None is counted, though there may be one, in HSE06 and DD-RSH-CAM.", "r²SCAN": 1.63}, {"member": "Ni", "note": "None was found in r²SCAN and HSE06. It isn't settled in DD-RSH-CAM. It was also given starting structures that our other runs suggested, which other members may have lacked."}, {"member": "Cu", "note": "It is (+1/−1) in each method. At a charge of −1 it has taken one Ga's site in r²SCAN, so the atom without a site is the host's.", "r²SCAN": 1.48, "HSE06": 1.58, "DD-RSH-CAM": 1.73}, {"member": "Zn", "note": "None is counted, though there may be one, in each method. At a charge of 0 it has taken one Ga's site in r²SCAN, so the atom without a site is the host's."}, {"member": "Mo", "note": "None was found in each method."}, {"member": "Ru", "note": "None was found in each method."}, {"member": "Pd", "note": "None was found in each method."}, {"member": "Ag", "note": "It is (+1/−1) in each method. At a charge of −1 it has taken one Ga's site in r²SCAN, so the atom without a site is the host's.", "r²SCAN": 1.45, "HSE06": 1.51, "DD-RSH-CAM": 1.62}, {"member": "Ta", "note": "None was found in HSE06.", "r²SCAN": 1.63, "DD-RSH-CAM": 1.75}, {"member": "W", "note": "None is counted, though there may be one, in each method."}, {"member": "Pt", "note": "None was found in each method."}, {"member": "Au", "note": "It is (+1/−1) in each method.", "r²SCAN": 1.22, "HSE06": 1.26, "DD-RSH-CAM": 1.32}], "agreement": {"margin": 0.05, "all methods": {"on_each_member's_sign": {"agree": 13, "disagree": 0}, "on_each_pair's_order": {"agree": 71, "disagree": 0, "too_close_to_tell": 7}}, "DD-RSH-CAM against r²SCAN": {"on_each_member's_sign": {"agree": 13, "disagree": 0}, "on_each_pair's_order": {"agree": 71, "disagree": 0, "too_close_to_tell": 7}, "mean_difference": 0.103, "mean_absolute_difference_as_percent_of_the_mean_size": 9.3, "mean_absolute_difference_in_changes_between_members_as_percent_of_their_mean_size": 13.6}, "HSE06 against r²SCAN": {"on_each_member's_sign": {"agree": 12, "disagree": 0}, "on_each_pair's_order": {"agree": 61, "disagree": 0, "too_close_to_tell": 5}, "mean_difference": 0.0475, "mean_absolute_difference_as_percent_of_the_mean_size": 4.5, "mean_absolute_difference_in_changes_between_members_as_percent_of_their_mean_size": 8.6}}}, {"quantity": "formation energy from the elements at 0 K, with the Fermi level in mid-gap, in eV", "methods_and_checks": ["The guest comes from its element at 0 K, and any atom that it replaces returns to its own, so no compound limits their chemical potentials. The Fermi level is in the middle of HSE06's gap, and each method has its own lowest charge there. The elements have r²SCAN's structures and magnetic orders in each method, but for weak moments and moves worth under 0.05 eV, and any change that r²SCAN found in a larger supercell is added in each. Unless it's noted otherwise, the r²SCAN and rev-vdW-DF2 values are VASP's, shifted by our DFT code's difference from it on single points in r²SCAN. The HSE06 value comes from the same code and supercells as its levels, with no dispersion forces. The rev-vdW-DF2 value comes from single points in VASP on r²SCAN's structures and spins, at each charge within 0.5 eV of the lowest in r²SCAN. HSE06's and rev-vdW-DF2's formation energies haven't been checked against measurements."], "members": [{"member": "H", "note": "The charge in mid-gap is +1 in r²SCAN, +1 in HSE06, −1 in rev-vdW-DF2.", "r²SCAN": 1.46, "HSE06": 1.46, "rev-vdW-DF2": 1.39}, {"member": "Li", "r²SCAN": -0.4, "HSE06": -0.39, "rev-vdW-DF2": -0.34}, {"member": "B", "note": "It was also given starting structures that our other runs suggested, which other members may have lacked. At a charge of +3 it has taken one Al's site in r²SCAN, so the atom without a site is the host's.", "r²SCAN": 3.97, "HSE06": 4.04, "rev-vdW-DF2": 3.9}, {"member": "C", "r²SCAN": 4.59, "HSE06": 4.83, "rev-vdW-DF2": 4.64}, {"member": "N", "r²SCAN": 2.25, "HSE06": 2.52, "rev-vdW-DF2": 2.11}, {"member": "O", "r²SCAN": -1.56, "HSE06": -1.39, "rev-vdW-DF2": -1.55}, {"member": "F", "r²SCAN": -2.79, "HSE06": -2.51, "rev-vdW-DF2": -2.76}, {"member": "Na", "r²SCAN": 0.7, "HSE06": 0.84, "rev-vdW-DF2": 0.84}, {"member": "Mg", "note": "At a charge of 0 it has taken one Ga's site in r²SCAN, so the atom without a site is the host's.", "r²SCAN": 1.28, "HSE06": 1.31, "rev-vdW-DF2": 1.35}, {"member": "Si", "note": "It was also given starting structures that our other runs suggested, which other members may have lacked. At a charge of +2 it has taken one Ga's site in r²SCAN, so the atom without a site is the host's. At a charge of −2 it has taken one As's site in r²SCAN, so the atom without a site is the host's.", "r²SCAN": 3.98, "HSE06": 3.88, "rev-vdW-DF2": 3.48}, {"member": "P", "note": "The charge in mid-gap is 0 in r²SCAN, +1 in HSE06. It was also given starting structures that our other runs suggested, which other members may have lacked.", "r²SCAN": 3.3, "HSE06": 3.3}, {"member": "Cl", "r²SCAN": 1.75, "HSE06": 1.87, "rev-vdW-DF2": 1.51}, {"member": "Ar", "r²SCAN": 4.72, "HSE06": 4.81, "rev-vdW-DF2": 4.35}, {"member": "K", "r²SCAN": 2.54, "HSE06": 2.73, "rev-vdW-DF2": 2.4}, {"member": "Ti", "r²SCAN": 1.41, "rev-vdW-DF2": 1.72}, {"member": "Cr", "r²SCAN": 1.91, "rev-vdW-DF2": 2.41}, {"member": "Mn", "note": "HSE06's value rests on elemental Mn, and a hybrid is poorly suited to a magnetic metal. It was also given starting structures that our other runs suggested, which other members may have lacked. At a charge of 0 it has taken one Ga's site in r²SCAN, so the atom without a site is the host's.", "r²SCAN": 1.67, "HSE06": 1.1, "rev-vdW-DF2": 2.25}, {"member": "Fe", "note": "HSE06's value rests on elemental Fe, and a hybrid is poorly suited to a magnetic metal.", "r²SCAN": 2.36, "HSE06": 1.75, "rev-vdW-DF2": 2.54}, {"member": "Co", "r²SCAN": 1.84, "rev-vdW-DF2": 2.23}, {"member": "Ni", "note": "HSE06's value rests on elemental Ni, and a hybrid is poorly suited to a magnetic metal. It was also given starting structures that our other runs suggested, which other members may have lacked.", "r²SCAN": 1.55, "HSE06": 1.28, "rev-vdW-DF2": 1.46}, {"member": "Cu", "note": "At a charge of −1 it has taken one Ga's site in r²SCAN, so the atom without a site is the host's.", "r²SCAN": 1.62, "HSE06": 1.32, "rev-vdW-DF2": 1.59}, {"member": "Zn", "note": "The charge in mid-gap is 0 in r²SCAN, +2 in HSE06, 0 in rev-vdW-DF2. At a charge of 0 it has taken one Ga's site in r²SCAN, so the atom without a site is the host's.", "r²SCAN": 2.32, "HSE06": 2.28, "rev-vdW-DF2": 2.03}, {"member": "Mo", "note": "The charge in mid-gap is 0 in r²SCAN, +1 in HSE06, 0 in rev-vdW-DF2. HSE06's value rests on elemental Mo, and a hybrid is poorly suited to a metal with partly filled d bands.", "r²SCAN": 3.48, "HSE06": 3.3, "rev-vdW-DF2": 3.51}, {"member": "Ru", "note": "HSE06's value rests on elemental Ru, and a hybrid is poorly suited to a metal with partly filled d bands.", "r²SCAN": 2.7, "HSE06": 2.27, "rev-vdW-DF2": 2.99}, {"member": "Pd", "note": "HSE06's value rests on elemental Pd, and a hybrid is poorly suited to a metal with partly filled d bands.", "r²SCAN": 1.19, "HSE06": 0.79, "rev-vdW-DF2": 1.2}, {"member": "Ag", "note": "At a charge of −1 it has taken one Ga's site in r²SCAN, so the atom without a site is the host's.", "r²SCAN": 2.14, "HSE06": 2.03, "rev-vdW-DF2": 2.07}, {"member": "Ta", "note": "The charge in mid-gap is +2 in r²SCAN, +2 in HSE06, +1 in rev-vdW-DF2. HSE06's value rests on elemental Ta, and a hybrid is poorly suited to a metal with partly filled d bands.", "r²SCAN": 3.87, "HSE06": 3.72, "rev-vdW-DF2": 3.96}, {"member": "W", "note": "HSE06's value rests on elemental W, and a hybrid is poorly suited to a metal with partly filled d bands.", "r²SCAN": 4.79, "HSE06": 4.72, "rev-vdW-DF2": 4.76}, {"member": "Pt", "note": "HSE06's value rests on elemental Pt, and a hybrid is poorly suited to a metal with partly filled d bands.", "r²SCAN": 1.69, "HSE06": 1.42, "rev-vdW-DF2": 1.8}, {"member": "Au", "r²SCAN": 2.52, "HSE06": 2.47, "rev-vdW-DF2": 2.51}], "agreement": {"margin": 0.1, "all methods": {"on_each_member's_sign": {"agree": 30, "disagree": 0}, "on_each_pair's_order": {"agree": 371, "disagree": 32, "too_close_to_tell": 29}}, "rev-vdW-DF2 against r²SCAN": {"on_each_member's_sign": {"agree": 29, "disagree": 0}, "on_each_pair's_order": {"agree": 363, "disagree": 15, "too_close_to_tell": 28}, "mean_difference": 0.0276, "mean_absolute_difference_as_percent_of_the_mean_size": 7.1, "mean_absolute_difference_in_changes_between_members_as_percent_of_their_mean_size": 14.2}, "HSE06 against r²SCAN": {"on_each_member's_sign": {"agree": 27, "disagree": 0}, "on_each_pair's_order": {"agree": 318, "disagree": 11, "too_close_to_tell": 22}, "mean_difference": -0.0719, "mean_absolute_difference_as_percent_of_the_mean_size": 7.7, "mean_absolute_difference_in_changes_between_members_as_percent_of_their_mean_size": 14.2}}}, {"quantity": "its charge with the Fermi level in mid-gap", "methods_and_checks": ["Each member is one guest atom in a supercell at one k-point, corrected for the cell's size, and usually by a larger cell in r²SCAN, which in narrow gaps has four. With VASP its structures were searched for in PBEsol and relaxed in r²SCAN, with rVV10 where that is named. The hybrids HSE06 and DD-RSH-CAM, in our DFT code, start mainly from those and from each other's, and r²SCAN's levels are set against HSE06's band edges, so the three aren't independent. Spin–orbit coupling is left out. Where an element has several sites, members may be on different ones. A value that isn't settled is left out, and the members' own records have further doubts. On 104 measured levels r²SCAN was 14% of the gap off on average, which passed our mark. It missed on 3d metals on a site and in Ge. On 105 measured levels HSE06 was 13% of the gap off on average, which passed our mark. It missed on 3d metals on a site, on interstitials and in Ge. On 98 measured levels DD-RSH-CAM was 16% of the gap off on average, which passed our mark. It missed on 3d metals on a site, on interstitials, in Ge, on single acceptors, on interstitial hydrogen and on 3d metals. The tests of the method as it's run here weren't blind: the calculation, and our rules for which values count, were refined after results on those cases had been seen, though nothing was fitted to them. In earlier blind tests against measurement, all three passed our mark on hydrogen and missed it on single donors, and r²SCAN passed it on 3d metals and missed it on single acceptors. In the tallies, a charge of 0 or two equal charges count as too close to tell."], "members": [{"member": "H", "r²SCAN": 1.0, "HSE06": 1.0, "DD-RSH-CAM": -1.0}, {"member": "Li", "r²SCAN": 1.0, "HSE06": 1.0, "DD-RSH-CAM": 1.0}, {"member": "B", "note": "It was also given starting structures that our other runs suggested, which other members may have lacked. At a charge of +3 it has taken one Al's site in r²SCAN, so the atom without a site is the host's.", "r²SCAN": 1.0, "HSE06": 1.0, "DD-RSH-CAM": 1.0}, {"member": "C", "r²SCAN": 0.0, "HSE06": 0.0, "DD-RSH-CAM": 0.0}, {"member": "N", "r²SCAN": -1.0, "HSE06": -1.0, "DD-RSH-CAM": -1.0}, {"member": "O", "r²SCAN": 0.0, "HSE06": 0.0, "DD-RSH-CAM": 0.0}, {"member": "F", "r²SCAN": -1.0, "HSE06": -1.0, "DD-RSH-CAM": -1.0}, {"member": "Na", "r²SCAN": 1.0, "HSE06": 1.0, "DD-RSH-CAM": 1.0}, {"member": "Mg", "note": "At a charge of 0 it has taken one Ga's site in r²SCAN, so the atom without a site is the host's.", "r²SCAN": 2.0, "HSE06": 2.0, "DD-RSH-CAM": 2.0}, {"member": "Si", "note": "It was also given starting structures that our other runs suggested, which other members may have lacked. At a charge of +2 it has taken one Ga's site in r²SCAN, so the atom without a site is the host's. At a charge of −2 it has taken one As's site in r²SCAN, so the atom without a site is the host's.", "r²SCAN": 2.0, "HSE06": 2.0, "DD-RSH-CAM": 2.0}, {"member": "P", "note": "It was also given starting structures that our other runs suggested, which other members may have lacked.", "r²SCAN": 0.0, "HSE06": 1.0, "DD-RSH-CAM": 0.0}, {"member": "Cl", "r²SCAN": 1.0, "HSE06": 1.0, "DD-RSH-CAM": 1.0}, {"member": "Ar", "r²SCAN": 0.0, "HSE06": 0.0, "DD-RSH-CAM": 0.0}, {"member": "K", "r²SCAN": 1.0, "HSE06": 1.0, "DD-RSH-CAM": 1.0}, {"member": "Ti", "r²SCAN": 1.0}, {"member": "Cr", "r²SCAN": 1.0, "DD-RSH-CAM": 1.0}, {"member": "Mn", "note": "It was also given starting structures that our other runs suggested, which other members may have lacked. At a charge of 0 it has taken one Ga's site in r²SCAN, so the atom without a site is the host's.", "r²SCAN": 2.0, "HSE06": 2.0, "DD-RSH-CAM": 2.0}, {"member": "Fe", "r²SCAN": 1.0, "HSE06": 1.0, "DD-RSH-CAM": 1.0}, {"member": "Co", "r²SCAN": 1.0}, {"member": "Ni", "note": "It was also given starting structures that our other runs suggested, which other members may have lacked.", "r²SCAN": 0.0, "HSE06": 0.0}, {"member": "Cu", "note": "At a charge of −1 it has taken one Ga's site in r²SCAN, so the atom without a site is the host's.", "r²SCAN": 1.0, "HSE06": 1.0, "DD-RSH-CAM": 1.0}, {"member": "Zn", "note": "At a charge of 0 it has taken one Ga's site in r²SCAN, so the atom without a site is the host's.", "r²SCAN": 0.0, "HSE06": 2.0, "DD-RSH-CAM": 0.0}, {"member": "Mo", "r²SCAN": 0.0, "HSE06": 1.0, "DD-RSH-CAM": 0.0}, {"member": "Ru", "r²SCAN": 0.0, "HSE06": 0.0, "DD-RSH-CAM": 0.0}, {"member": "Pd", "r²SCAN": 0.0, "HSE06": 0.0, "DD-RSH-CAM": 0.0}, {"member": "Ag", "note": "At a charge of −1 it has taken one Ga's site in r²SCAN, so the atom without a site is the host's.", "r²SCAN": 1.0, "HSE06": 1.0, "DD-RSH-CAM": 1.0}, {"member": "Ta", "r²SCAN": 2.0, "HSE06": 2.0, "DD-RSH-CAM": 2.0}, {"member": "W", "r²SCAN": 1.0, "HSE06": 1.0, "DD-RSH-CAM": 1.0}, {"member": "Pt", "r²SCAN": 0.0, "HSE06": 0.0, "DD-RSH-CAM": 0.0}, {"member": "Au", "r²SCAN": 1.0, "HSE06": 1.0, "DD-RSH-CAM": 1.0}], "agreement": {"all methods": {"on_each_member's_sign": {"agree": 17, "disagree": 1, "too_close_to_tell": 10}, "on_each_pair's_order": {"agree": 214, "disagree": 19, "too_close_to_tell": 144}}, "HSE06 against r²SCAN": {"on_each_member's_sign": {"agree": 17, "disagree": 0, "too_close_to_tell": 10}, "on_each_pair's_order": {"agree": 207, "disagree": 11, "too_close_to_tell": 133}, "mean_difference": 0.148, "mean_absolute_difference_as_percent_of_the_mean_size": 19.0, "mean_absolute_difference_in_changes_between_members_as_percent_of_their_mean_size": 30.4}, "DD-RSH-CAM against r²SCAN": {"on_each_member's_sign": {"agree": 17, "disagree": 1, "too_close_to_tell": 9}, "on_each_pair's_order": {"agree": 231, "disagree": 9, "too_close_to_tell": 111}, "mean_difference": -0.0741, "mean_absolute_difference_as_percent_of_the_mean_size": 9.1, "mean_absolute_difference_in_changes_between_members_as_percent_of_their_mean_size": 16.4}}}, {"quantity": "the distance from the guest to its nearest atom at that charge, in Å", "methods_and_checks": ["It is VASP's, in the first supercell, after a search in PBEsol, and wasn't checked against measurement. Each functional relaxes from the last one's structure, and stops once it's predicted to gain under 8 meV more (16 in r²SCAN, after its first step), so distances may be a few hundredths of an Å off its own minimum, or still the last one's."], "members": [{"member": "H", "r²SCAN": 1.54}, {"member": "Li", "r²SCAN": 2.48}, {"member": "B", "note": "It was also given starting structures that our other runs suggested, which other members may have lacked. At a charge of +3 it has taken one Al's site in r²SCAN, so the atom without a site is the host's.", "r²SCAN": 1.97}, {"member": "C", "r²SCAN": 1.84}, {"member": "N", "r²SCAN": 1.83}, {"member": "O", "r²SCAN": 1.72}, {"member": "F", "r²SCAN": 1.83}, {"member": "Na", "r²SCAN": 2.63}, {"member": "Mg", "note": "At a charge of 0 it has taken one Ga's site in r²SCAN, so the atom without a site is the host's.", "r²SCAN": 2.54}, {"member": "Si", "note": "It was also given starting structures that our other runs suggested, which other members may have lacked. At a charge of +2 it has taken one Ga's site in r²SCAN, so the atom without a site is the host's. At a charge of −2 it has taken one As's site in r²SCAN, so the atom without a site is the host's.", "r²SCAN": 2.4}, {"member": "P", "note": "It was also given starting structures that our other runs suggested, which other members may have lacked.", "r²SCAN": 2.23}, {"member": "Cl", "r²SCAN": 2.2}, {"member": "Ar", "r²SCAN": 2.54}, {"member": "K", "r²SCAN": 2.71}, {"member": "Ti", "r²SCAN": 2.61}, {"member": "Cr", "r²SCAN": 2.53}, {"member": "Mn", "note": "It was also given starting structures that our other runs suggested, which other members may have lacked. At a charge of 0 it has taken one Ga's site in r²SCAN, so the atom without a site is the host's.", "r²SCAN": 2.51}, {"member": "Fe", "r²SCAN": 2.55}, {"member": "Co", "r²SCAN": 2.54}, {"member": "Ni", "note": "It was also given starting structures that our other runs suggested, which other members may have lacked.", "r²SCAN": 2.39}, {"member": "Cu", "note": "At a charge of −1 it has taken one Ga's site in r²SCAN, so the atom without a site is the host's.", "r²SCAN": 2.5}, {"member": "Zn", "note": "At a charge of 0 it has taken one Ga's site in r²SCAN, so the atom without a site is the host's.", "r²SCAN": 2.35}, {"member": "Mo", "r²SCAN": 2.54}, {"member": "Ru", "r²SCAN": 2.51}, {"member": "Pd", "r²SCAN": 2.45}, {"member": "Ag", "note": "At a charge of −1 it has taken one Ga's site in r²SCAN, so the atom without a site is the host's.", "r²SCAN": 2.6}, {"member": "Ta", "r²SCAN": 2.65}, {"member": "W", "r²SCAN": 2.58}, {"member": "Pt", "r²SCAN": 2.46}, {"member": "Au", "r²SCAN": 2.51}]}]}